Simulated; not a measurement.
{"film": "amorphous Ga₂O₃", "defect": "one F in place of an O", "series": "F atoms in place of O in amorphous Ga₂O₃, from site to site", "method": "Plane-wave PAW DFT in our DFT code, at the one k-point (¼, ¼, ¼) and at the film's own fixed lattice. r²SCAN found the structures, with the middle of a smooth cutoff at 330 eV in the searches and then at 540 eV. HSE06, DD-PBE0 and HISS are single points at those structures, at 510 eV. DD-PBE0 has 1/ε∞ = 0.307 of exact exchange, by the film's calculated ε∞, and HISS is a double range-separated hybrid. An even number of electrons was relaxed without spin, and then tested for a lower magnetic state in r²SCAN, but not in the hybrids. \"HSE06, relaxed\" is no single point, but has each structure converged again in HSE06. At each charge DFT relaxed starting structures about the site. Where a first round of those gave a form of the wanted sort, with an even number of electrons, a learned potential proposed more. The lowest form of that sort was taken, which needn't be the lowest in the cell. Where hops were searched, it then settled, step by step, into any lower minimum that it reaches with its charge kept, either over less than 0.2 eV or, if that minimum is no hop away, by a way no higher than its lowest hop. The film wasn't annealed about it. At +1 it's the ion F⁻ at the chosen O's site, or within 2.5 Å of it. At −1, r²SCAN searched for a form that traps two further electrons on metals, of which one lies within 4.2 Å of that site or of the ion. Where there is none, or the level (+1/−1) lies over the conduction edge, it's a shallow donor as far as this search shows, and any such trap is at most metastable. Its starts had the ion at or beside its site, so that form and level are for an ion that has had no time to diffuse away. Parting into a neutral vacancy and a distant ion is often lower, and is estimated apart, where both were calculated. That adds the vacancy's formation energy to that of the added ion that is its cell's lowest in r²SCAN, with no interaction or barrier. Charge 0 wasn't searched, since all three traps of one electron that we tested gave it to the band in a larger cell. A hop moves the defect by over 1.5 Å, or changes which anions are bonded to each other. It keeps its charge all the way, and in r²SCAN has a barrier back of at least 0.15 eV. Ways on which the charge leaves for a band weren't aimed at, and don't count. A move of under 2.5 Å counts only if the ion both loses a metal and gains one. Changing places with an O was hardly searched. A hop may only cross the void that it's in, and leaving that can take several times as much, so the lowest doesn't show how mobile it is. Its hops were aimed at places between the film's atoms. Most leave its own site vacant, though an O may move in. Those by way of a second vacancy, which may be far lower, weren't searched. A hop's barrier is r²SCAN's highest saddle over the start, with no zero-point energy or correction for images. Where it has several, those within 0.1 eV of that one were tested too, and some lower ones, as where its prefactor is large. Its rate adds the waiting time over any of them that lengthens the wait by a quarter or more in some method. An untested one may still be the slowest. A rate is along that one way, and counts no time in any minimum but the start. A hop's end may fall further. A single hop may be undone, so these aren't the activation energies of diffusion. Climbing-image nudged elastic bands (NEBs) ran towards the likeliest neighbouring minima. A saddle was sought at each hump, and any that converged was relaxed down both sides, until saddles, or NEBs with no hump, joined the two ends, or a few rounds had run. The lowest hops found are given, with each sort of end in turn. Rates are from harmonic transition-state theory with quantum modes and no thermal expansion, times Skodje and Truhlar's tunnelling factor for a parabolic barrier. A prefactor is one saddle's rate divided by exp(−barrier/kT), so it includes the zero-point energy, which the barrier leaves out. Every method's rate has r²SCAN's prefactor, in which any other mode within 15 cm⁻¹ of zero counts as 15. The modes are the whole cell's, at the lower cutoff. Structures and charges are r²SCAN's. A way that was still unjoined after a few rounds of NEBs was dropped, unless those put it under every joined hop, in which case more were run. In, Ga and Zn count as bonded to O, F or N within 2.65, 2.35 and 2.5 Å, and to Cl within 0.35 more. Two anions are bonded within 2.1 Å, or 2.3 with Cl. A metal's count of O leaves out an added O₂. Its bond to O is broken or made if it passes that length by 0.15 Å on both sides.", "film's_making": "The film is modelled by 8 cubic, periodic and stoichiometric cells of 180 atoms, with no surface and no hydrogen of their own. A learned potential cooled each from a melt, at 10 K/ps from 1,900 to 700 K, at no pressure. r²SCAN relaxed the cells to zero pressure, though a cube keeps a shear stress of about 1 GPa, and aged them: it put a vacancy (neutral, and +2) or a proton at each O, or a hydride beside each metal atom, relaxed, undid that and relaxed again, and kept any form that was over 0.04 eV lower with no O–O or metal–metal bond. A wider search can still find lower ones. A sputtered or ALD film isn't made so, and its structure may differ.", "known_errors": "At 14 sites of seven such defects in two compositions, r²SCAN's search was repeated with about twice the starts and paths. Two, of F and Cl in an O's place, found lower starts and hadn't ended. Of the others' 14 lowest barriers, eight stayed within 0.05 eV, and six fell, by 3 to 23%, so a lower hop is often missed. Converged again in cells four times as large, in r²SCAN at the lower cutoff, 13 barriers moved by 0.06 eV (root mean square; 4% of their mean), and one of them by about 20%. Another, which moves 26 atoms, didn't converge there. At the same structures, 94 r²SCAN barriers, none of them O₂'s, differed in VASP by 0.05 eV (root mean square; 4% of their mean), and the oxide ion's by 9%. Against the RPA at the same structures, 131 barriers of F, Cl, N₂ and the oxide ion differed by 8% in r²SCAN, 4% in HSE06, 5% in DD-PBE0 and 14% in HISS (root mean squares, over their mean of 1.3 eV). These defects' prefactors weren't tested, and nor was the harmonic approximation.", "lab_check": "We know of no measured barrier or rate that is surely this defect's, so these values are unchecked.", "cell": {"atoms": "Ga72 O108", "side_Å": 12.88, "film's_density_g/cm³": 5.26}, "site": "cell 2, site 154 (Ga3), an O that was chosen at random, apart from its cell's others", "charges": [{"charge": "+1", "start": {"it_is": "a fluoride ion", "its_anions": [{"atom": "F", "its_metals_(and_how_many_O_each_has)": "Ga at 1.92 Å (4 O), Ga at 1.95 Å (4 O)", "Bader_charge_e": -0.79}]}, "search": "18 relaxations at neighbouring places, 8 NEBs and 11 saddles, some of which may be the same", "hops": [{"hop": "F moves to another place", "its_move_Å": 2.58, "its_metals": {"kept": "none", "lost": "Ga2", "gained": "Ga2"}, "from_its_site_at_the_start_and_the_end_Å": [0.5, 2.6], "an_O_ends_within_1_Å_of_where_it_was": false, "saddles_on_the_way": 1, "film's_change": {"furthest_move": "F by 2.58 Å", "move_over_0.5_Å": "1 F, 1 Ga and 1 O", "bonds_broken": "1 Ga–O"}, "saddle": {"its_unstable_mode_moves_most": "F", "its_anions": [{"atom": "F", "its_metals_(and_how_many_O_each_has)": "Ga at 1.94 Å (4 O)", "Bader_charge_e": -0.8}], "atoms_within_3.5_Å_of_the_moving_F_xyz": "F 0.00 0.00 0.00; Ga -0.11 0.19 -1.92; Ga -1.13 2.16 0.11; O -0.17 1.99 -1.46; O -2.42 0.75 0.34; O 1.56 -0.75 -2.04; O -1.64 -0.84 -2.14; O -2.35 -1.84 0.85; Ga 1.88 -2.24 -1.06; Ga -2.87 -1.26 -0.83; O 3.24 0.61 -0.02; Ga -2.85 -0.26 1.85", "imaginary_wavenumber_cm⁻¹": 109}, "end": {"it_is": "a fluoride ion", "its_anions": [{"atom": "F", "its_metals_(and_how_many_O_each_has)": "Ga at 1.84 Å (3 O), Ga at 2.23 Å (4 O)", "Bader_charge_e": -0.78}]}, "end_over_the_start_eV": {"r²SCAN": 0.95, "HSE06": 0.94, "DD-PBE0": 0.97, "HISS": 1.03, "HSE06, relaxed": 0.95}, "barrier_eV": {"r²SCAN": 1.71, "HSE06": 1.71, "DD-PBE0": 1.74, "HISS": 1.8, "HSE06, relaxed": 1.71}, "barrier's_range_across_methods": {"eV": 0.09, "percent_of_their_mean": 5}, "zero-point_change_eV": -0.02, "rates": {"100 °C": {"prefactor_THz": 11.0, "log10_of_the_rate_per_second": {"r²SCAN": -10.1, "HSE06": -10.0, "DD-PBE0": -10.5, "HISS": -11.3, "HSE06, relaxed": -10.0}, "range_in_decades": 1.2}, "250 °C": {"prefactor_THz": 10.0, "log10_of_the_rate_per_second": {"r²SCAN": -3.5, "HSE06": -3.4, "DD-PBE0": -3.8, "HISS": -4.3, "HSE06, relaxed": -3.4}, "range_in_decades": 0.9}, "400 °C": {"prefactor_THz": 10.0, "log10_of_the_rate_per_second": {"r²SCAN": 0.2, "HSE06": 0.2, "DD-PBE0": 0.0, "HISS": -0.4, "HSE06, relaxed": 0.2}, "range_in_decades": 0.7}}}], "barriers_of_the_other_hops_that_were_found,_in_r²SCAN_at_the_lower_cutoff_eV": [2.07, 3.0, 3.2]}], "note_on_the_runs": "A run of rough relaxations has up to four, with the time of all and the steps of the longest.", "run_times": ["rough r²SCAN relaxations of a search, in our DFT code, 5 runs (180 atoms): 357 to 1,626 s each on 4 vCPUs (AMD EPYC, Intel Xeon).", "rough r²SCAN bands, with their saddles and descents, in our DFT code, 8 runs (180 atoms): 661 to 9,643 s each on 4 vCPUs (AMD EPYC, Intel Xeon).", "r²SCAN saddle search and single point, in our DFT code (180 atoms): 919 s on 8 vCPUs (Intel Xeon).", "single points in HSE06, DD-PBE0, HISS, with the search for lower states, in our DFT code, 2 runs (180 atoms): 42 to 43 s each on one H100.", "HSE06 saddle search and single point, in our DFT code (180 atoms): 34 s on one H100.", "r²SCAN relaxation and single point, in our DFT code (180 atoms): 180 s on 8 vCPUs (AMD EPYC).", "HSE06 relaxation and single point, in our DFT code (180 atoms): 22 s on one H100.", "the whole cell's rough r²SCAN force constants, by finite differences, in our DFT code, 2 runs (180 atoms): 220 to 231 s each on one H100."]}